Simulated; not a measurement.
{"formula": "CaMo6Se4S4", "space_group": "P1", "property": "orbital make-up of the electronic states", "method": {"name": "r²SCAN, with Löwdin's projections of the states", "program": "our DFT code", "known_error": "In our tests on 61 crystals, our DFT code and VASP agreed within 0.05 eV on a centre and 1 point on a share nine times in ten, but another choice of orbitals often changes a share by 10 to 60% of itself, and typically moves a centre by 0.1 eV, or by 0.3 for an early metal's d and 0.7 for a metal's p."}, "notes": ["Our DFT code projects the states on free atoms' orbitals, made orthogonal by Löwdin's method, and our own script averages over energy, so counts and shares are approximate.", "A shell's centre is the mean energy of the middle 80% of its filled states, over all its element's atoms, and its marks are the means around their 10% and 90% points. Its count includes its share of the bonds, so a formally empty shell has one too.", "Energies are from the Fermi level, and states are counted down to −17 eV. A shell may have gaps between its marks, so its centre is a mean and needn't be a level. Weight in a distant band can pull a mark far out, and the centre too.", "Densities of states are of both spins, and are converged to about 5%, except beside narrow peaks and in dips. Those at the Fermi level are averaged over about 0.1 eV, so beside a steep edge they take in its tail.", "The rest of the states lies in shells that aren't named, such as most elements' outer s, or in no orbital, as between the atoms. Most metals' empty p shells aren't projected on, so their neighbours' counts and shares take in part of that weight.", "The empty d shell of Ca is projected on for the shares, and not for the counts.", "The d shell of Ca is wide enough to take in part of the neighbours' states, so its weight at the Fermi level can be too high.", "These states are calculated without spin–orbit coupling, which would split Se 4p."], "structure": {"cell": {"a": 6.731, "b": 6.695, "c": 6.679, "alpha": 90.26, "beta": 89.74, "gamma": 91.67}, "sites": [["Ca", "1a", 0, 0, 0], ["Mo", "1a", 0.2127, 0.4179, 0.5752], ["Mo", "1a", 0.4005, 0.5562, 0.2602], ["Mo", "1a", 0.4217, 0.7706, 0.5978], ["Mo", "1a", 0.5308, 0.2359, 0.4354], ["Mo", "1a", 0.5535, 0.4489, 0.7747], ["Mo", "1a", 0.7495, 0.5875, 0.4619], ["Se", "1a", 0.2246, 0.6245, 0.8996], ["Se", "1a", 0.6151, 0.8828, 0.2665], ["Se", "1a", 0.7313, 0.3835, 0.1365], ["Se", "1a", 0.8514, 0.2546, 0.6384], ["S", "1a", 0.113, 0.7282, 0.4046], ["S", "1a", 0.2199, 0.2338, 0.2663], ["S", "1a", 0.3523, 0.1305, 0.7479], ["S", "1a", 0.732, 0.7733, 0.7676]], "relaxed_in": "r²SCAN", "starting_structure": "a guess, made by putting other elements into another crystal's structure, and relaxing or resizing it with learned potentials"}, "values": {"filled_shells": {"Mo 4d": {"electrons_per_atom": 5.2, "centre_eV": -2.55, "lower_mark_eV": -6.5, "upper_mark_eV": -0.5}, "Se 4p": {"electrons_per_atom": 4.5, "centre_eV": -3.42, "lower_mark_eV": -5.4, "upper_mark_eV": -1.3}, "S 3p": {"electrons_per_atom": 4.6, "centre_eV": -3.71, "lower_mark_eV": -5.6, "upper_mark_eV": -1.4}}, "states_at_the_fermi_level_per_eV_per_atom": 0.28, "mean_states_per_eV_per_atom_in_ranges_from_the_fermi_level": {"−1.5 to 0 eV": 0.72, "−0.3 to 0 eV": 0.44, "0 to 0.3 eV": 0.41, "0 to 1.5 eV": 0.088}, "shares_at_the_fermi_level_percent": {"Mo 4d": 64, "Se 4p": 15, "S 3p": 15, "Ca 3d": 1, "the rest": 5}, "states_at_the_fermi_level_per_eV_per_atom_of_its_element": {"Ca 3d": 0.053, "Mo 4d": 0.45, "Se 4p": 0.16, "S 3p": 0.15}}, "ground_state": {"method": "r²SCAN", "program": "our DFT code", "energy_above_hull_meV_per_atom": 0, "magnetic_order": "none"}, "notes_on_the_results": {"notes": ["Within 1.5 eV of the Fermi level the density of states, per eV and atom and averaged over about 0.1 eV, is highest (1.08) at −1.25 eV. It stays above half of that from −1.43 to −0.18 eV. Unaveraged, it is under 0.002, as in a gap or a very light band, from about +0.41 to +1.61 eV."]}, "run_times": {"this_property": ["Our DFT code, r²SCAN single point with density of states, 2 runs (15 atoms, 6×6×6 k-mesh, 10×10×10 k-mesh for the density of states): 3.6 to 4.4 min each on 16 vCPUs (AMD EPYC).", "Of these, the runs added for the analysis of the shells (methods run: r²SCAN) used 70 vCPU-minutes.", "Of these, the runs added for the analysis of the Fermi level (methods run: r²SCAN) used 57 vCPU-minutes.", "A calculation may also rest on runs that weren't added for it."]}}